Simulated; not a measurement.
{"material": "P6₃/mmc WS₂(0001) on Pm-3m RbAu(110)", "family": "junctions of semiconductors and insulators", "design": {"substrate": "RbAu", "film": "WS2", "fit": 1}, "method": "One abrupt interface between two stoichiometric slabs in vacuum, at 0 K, with the film strained to the substrate. Indices are on the axes of each space group's standard setting. Each crystal was relaxed beforehand in r²SCAN+rVV10 in VASP. The learned potential PET-MAD ranked its faces and endings, and with D3 chose the arrangement, and but for magnetic metals and some other magnets set the film's thinning and inner displacements and each slab's far face, which DFT holds as they are. r²SCAN+rVV10 in our DFT code (PAW, 480 eV, dipole correction) relaxed up to 6 Å on each side of the interface, and the same atoms of each slab alone, for up to three pairs of endings. The values are those of the pair with the highest work of separation less the cost of its two cuts, which is the potential's less what the bare slabs gain in DFT. Band edges are those of the unstrained bulk crystals in HSE06, plus any spin–orbit shift from r²SCAN in VASP, lined up by the atoms' potentials in each slab's middle, and followed to the interface along any field there.", "check_against_measurements": {"summary": "The valence offsets were compared with published measurements on 103 pairs, whatever face was measured, and the conduction offsets on 40, many of them derived from measured gaps. They were 0.91 and 0.93 eV off (root mean square). Half of the valence offsets were within 0.38 eV, but 19 missed by over 1 eV, and the worst by 3.9 eV. Sorted afterwards, those with a face that is said to be made neutral by a partly filled plane, or with a warning of a field, did no better than predicting no change, and those with a gap of over 6 eV were about 1.2 eV off. The work and the dipole are unchecked. About a fifth of the library was added after this comparison: most of its magnets, ordered alloys and semimetals, every crystal of over 24 atoms, and those with Pr, Nd or a noble gas.", "properties": {"valence offset": {"bar": "missed, with a mean error in a change of 0.92 eV, against a bar of 0.35 and 1.76 for predicting no change", "least_change_taken_as_resolved": "0.95 eV"}, "conduction offset": {"bar": "missed, with a mean error in a change of 0.70 eV, against a bar of 0.35 and 1.42 for predicting no change", "least_change_taken_as_resolved": "0.95 eV"}}}, "warnings": ["Nothing tests how far the two crystals would react in time, or whether this interface could be grown. Other faces, endings or oxygen contents can give very different values."], "caution": "Some of these results are doubtful; see the notes after them.", "substrate": {"formula": "RbAu", "space_group": "Pm-3m", "lattice_lengths_A": [4.047, 4.047, 4.047], "face": "(110)", "cells_in_the_ending": 1, "outer_planes_before_relaxing": "RbAu, RbAu at 2.9 Å", "on_the_relaxed_bare_face": "each element's outermost atom lies at a depth of 0.0 Å for Rb and 0.2 Å for Au", "hse06_gap_eV": 0.18, "r2scan_rvv10_gap_without_spin_orbit_coupling_eV": 0.38, "spin_orbit_coupling_included": true, "bare_ionisation_energy_eV": 2.87, "bare_electron_affinity_eV": 2.69}, "film": {"formula": "WS2", "space_group": "P6_3/mmc", "lattice_lengths_A": [3.167, 3.167, 12.419], "face": "(0001)", "cells_in_the_ending": 1, "outer_planes_before_relaxing": "S, W at 1.6 Å", "on_the_relaxed_bare_face": "each element's outermost atom lies at a depth of 0.0 Å for S and 1.6 Å for W", "note": "The lattice lengths are the unstrained crystal's, and the bare levels the strained film's.", "hse06_gap_eV": 1.5, "r2scan_rvv10_gap_without_spin_orbit_coupling_eV": 1.11, "spin_orbit_coupling_included": true, "bare_ionisation_energy_eV": 5.44, "bare_electron_affinity_eV": 3.93}, "fit": "8 cells of WS₂(0001) on 3 of RbAu(110), with [1-100] along [1-10], in 69.5 Å² and 144 atoms; the film is strained by +4.3% and −4.2% in the plane and +0.5% along its normal", "values": {"valence_offset_eV": -1.75, "conduction_offset_eV": -0.43, "work_of_separation_J_per_m2": 0.4, "shortest_distance_across_A": 3.28, "interface_dipole_eV": 0.82, "alignment": "a broken gap (type III), with the lower conduction edge in WS₂ and the higher valence edge in RbAu"}, "standard_errors": {"valence_offset_eV": 0.2, "conduction_offset_eV": 0.2, "interface_dipole_eV": 0.2}, "definitions": {"valence_offset_eV": "The film's valence edge less the substrate's.", "conduction_offset_eV": "The film's conduction edge less the substrate's.", "work_of_separation_J_per_m2": "The energy to part the interface into two relaxed slabs, with the film still strained.", "shortest_distance_across_A": "The shortest distance between an atom of the substrate and one of the film.", "interface_dipole_eV": "How far joining raises the film's levels against the substrate's, from where a common vacuum level puts them.", "standard_errors": "Rough allowances for tied endings, a field in a slab, charge in r²SCAN's bands or a semimetal's gap on the k-mesh. They aren't statistical, and leave out the method's own error."}, "search": ["the learned potential PET-MAD, with D3's dispersion, relaxed 32 placings, and has a work of separation of 0.60 J/m² for this one", "RbAu ends, before relaxing and in one cell of its face, in RbAu, RbAu at 2.9 Å", "WS₂ ends, before relaxing and in one cell of its face, in S, W at 1.6 Å"], "other_endings": [], "bonding": "shortest distance across 3.28 Å (S–Au, the film's atom first); contacts within 1.17 times their covalent radii and 0.7 Å of both atoms' shortest: S–Rb 11.5 per nm² at 3.35–3.75 Å", "structure": {"cell_A": [[0.0, 5.723, 0.0], [-12.14, 0.0, 0.0], [0.0, 0.0, 60.48]], "symbols": "Rb Au Rb Au Rb Au Rb Au Rb Au Rb Au Rb Au Rb Au Rb Au Rb Au Rb Au Rb Au Rb Au Rb Au Rb Au Rb Au Rb Au Rb Au Rb Au Rb Au Rb Au Rb Au Rb Au Rb Au S W S S W S S W S S W S S W S S W S S W S S W S S W S S W S S W S S W S S W S S W S S W S S W S S W S S W S S W S S W S S W S S W S S W S S W S S W S S W S S W S S W S S W S S W S S W S S W S", "substrate_atoms": 48, "positions_from_the_learned_potential_A": [[-8.1, 2.87, 7.9], [-6.08, 0.01, 8.08], [-8.1, 0.0, 10.83], [-6.07, 2.87, 10.75], [-8.09, 2.86, 13.63], [-6.07, 0.0, 13.63], [-8.09, 0.0, 16.5], [-6.07, 2.86, 16.5], [-8.09, 2.86, 19.36], [-6.07, 0.0, 19.36], [-8.09, 0.0, 22.22], [-6.07, 2.86, 22.22], [-8.07, 2.87, 25.07], [-6.06, 5.72, 25.02], [-8.09, 0.03, 27.92], [-6.06, 2.86, 27.81], [-4.05, 2.87, 7.9], [-2.03, 0.01, 8.08], [-4.05, 0.0, 10.83], [-2.03, 2.87, 10.75], [-4.05, 2.86, 13.63], [-2.02, 0.0, 13.63], [-4.05, 0.0, 16.5], [-2.02, 2.86, 16.5], [-4.05, 2.86, 19.36], [-2.02, 0.0, 19.36], [-4.05, 0.0, 22.22], [-2.02, 2.86, 22.22], [-4.06, 2.86, 25.07], [-2.04, 0.0, 25.02], [-4.04, 5.7, 27.94], [-2.02, 2.9, 27.74], [-0.0, 2.87, 7.9], [-10.12, 0.01, 8.08], [-0.0, 0.0, 10.83], [-10.12, 2.87, 10.75], [0.0, 2.86, 13.63], [-10.12, 0.0, 13.63], [0.0, 0.0, 16.5], [-10.12, 2.86, 16.5], [0.0, 2.86, 19.36], [-10.12, 0.0, 19.36], [0.0, 0.0, 22.22], [-10.12, 2.86, 22.22], [-12.13, 2.87, 25.05], [-10.1, 5.72, 25.01], [-12.12, 0.1, 27.91], [-10.1, 2.93, 27.74], [-5.87, 0.46, 52.58], [-4.36, 1.43, 51.02], [-5.87, 0.46, 49.46], [-4.35, 1.46, 46.39], [-5.87, 0.49, 44.82], [-4.35, 1.46, 43.26], [-5.87, 0.49, 40.15], [-4.35, 1.46, 38.58], [-5.87, 0.49, 37.02], [-4.35, 1.49, 33.95], [-5.86, 0.51, 32.39], [-4.34, 1.49, 30.83], [-8.91, 0.46, 52.58], [-7.39, 1.43, 51.02], [-8.91, 0.46, 49.46], [-7.38, 1.46, 46.39], [-8.9, 0.49, 44.82], [-7.38, 1.46, 43.26], [-8.9, 0.49, 40.15], [-7.38, 1.46, 38.58], [-8.9, 0.49, 37.02], [-7.38, 1.49, 33.95], [-8.9, 0.51, 32.39], [-7.38, 1.49, 30.83], [-7.39, 3.32, 52.58], [-5.87, 4.29, 51.02], [-7.39, 3.32, 49.46], [-5.86, 4.32, 46.39], [-7.38, 3.35, 44.82], [-5.86, 4.32, 43.26], [-7.38, 3.35, 40.15], [-5.87, 4.32, 38.58], [-7.38, 3.35, 37.02], [-5.86, 4.35, 33.94], [-7.38, 3.38, 32.38], [-5.86, 4.36, 30.81], [-11.94, 0.46, 52.58], [-10.42, 1.43, 51.02], [-11.94, 0.46, 49.46], [-10.42, 1.46, 46.39], [-11.94, 0.49, 44.82], [-10.42, 1.46, 43.26], [-11.94, 0.49, 40.15], [-10.42, 1.46, 38.58], [-11.94, 0.49, 37.02], [-10.42, 1.48, 33.95], [-11.93, 0.5, 32.39], [-10.42, 1.47, 30.82], [-10.42, 3.32, 52.58], [-8.91, 4.29, 51.02], [-10.42, 3.32, 49.46], [-8.9, 4.32, 46.39], [-10.42, 3.35, 44.82], [-8.9, 4.32, 43.26], [-10.42, 3.35, 40.15], [-8.9, 4.32, 38.58], [-10.42, 3.35, 37.02], [-8.9, 4.34, 33.95], [-10.42, 3.36, 32.39], [-8.9, 4.34, 30.83], [-2.84, 0.46, 52.58], [-1.32, 1.43, 51.02], [-2.84, 0.46, 49.46], [-1.31, 1.46, 46.39], [-2.83, 0.49, 44.82], [-1.31, 1.46, 43.26], [-2.83, 0.49, 40.15], [-1.31, 1.46, 38.58], [-2.83, 0.49, 37.02], [-1.31, 1.48, 33.95], [-2.83, 0.51, 32.39], [-1.31, 1.48, 30.82], [-1.32, 3.32, 52.58], [-11.94, 4.29, 51.02], [-1.32, 3.32, 49.46], [-11.93, 4.32, 46.39], [-1.31, 3.35, 44.82], [-11.93, 4.32, 43.26], [-1.31, 3.35, 40.15], [-11.94, 4.32, 38.58], [-1.31, 3.35, 37.02], [-11.93, 4.34, 33.95], [-1.31, 3.36, 32.38], [-11.93, 4.33, 30.83], [-4.35, 3.32, 52.58], [-2.84, 4.29, 51.02], [-4.35, 3.32, 49.46], [-2.83, 4.32, 46.39], [-4.35, 3.35, 44.82], [-2.83, 4.32, 43.26], [-4.35, 3.35, 40.15], [-2.83, 4.32, 38.58], [-4.35, 3.35, 37.02], [-2.83, 4.34, 33.95], [-4.35, 3.38, 32.38], [-2.82, 4.35, 30.82]], "relaxed_positions_A": [[-8.1, 2.87, 7.9], [-6.08, 0.01, 8.08], [-8.1, 0.0, 10.83], [-6.07, 2.87, 10.75], [-8.09, 2.86, 13.63], [-6.07, 0.0, 13.63], [-8.09, 0.0, 16.5], [-6.07, 2.86, 16.5], [-8.09, 2.86, 19.36], [-6.07, 0.0, 19.36], [-8.09, 0.0, 22.22], [-6.07, 2.86, 22.22], [-8.09, 2.87, 25.05], [-6.07, 5.73, 25.05], [-8.09, 0.05, 27.84], [-6.06, 2.86, 27.9], [-4.05, 2.87, 7.9], [-2.03, 0.01, 8.08], [-4.05, 0.0, 10.83], [-2.03, 2.87, 10.75], [-4.05, 2.86, 13.63], [-2.02, 0.0, 13.63], [-4.05, 0.0, 16.5], [-2.02, 2.86, 16.5], [-4.05, 2.86, 19.36], [-2.02, 0.0, 19.36], [-4.05, 0.0, 22.22], [-2.02, 2.86, 22.22], [-4.05, 2.87, 25.05], [-2.02, 0.01, 25.06], [-4.04, 5.72, 27.84], [-2.03, 2.92, 27.88], [-0.0, 2.87, 7.9], [-10.12, 0.01, 8.08], [-0.0, 0.0, 10.83], [-10.12, 2.87, 10.75], [0.0, 2.86, 13.63], [-10.12, 0.0, 13.63], [0.0, 0.0, 16.5], [-10.12, 2.86, 16.5], [0.0, 2.86, 19.36], [-10.12, 0.0, 19.36], [0.0, 0.0, 22.22], [-10.12, 2.86, 22.22], [-12.14, 2.88, 25.05], [-10.11, 5.74, 25.05], [-12.13, 0.11, 27.85], [-10.1, 2.96, 27.86], [-5.87, 0.43, 52.64], [-4.35, 1.4, 51.08], [-5.87, 0.42, 49.51], [-4.34, 1.43, 46.44], [-5.86, 0.45, 44.88], [-4.34, 1.43, 43.32], [-5.86, 0.46, 40.2], [-4.35, 1.43, 38.64], [-5.86, 0.45, 37.08], [-4.35, 1.49, 33.96], [-5.86, 0.5, 32.4], [-4.35, 1.49, 30.84], [-8.9, 0.43, 52.64], [-7.39, 1.4, 51.08], [-8.9, 0.42, 49.51], [-7.38, 1.43, 46.44], [-8.9, 0.45, 44.88], [-7.38, 1.43, 43.32], [-8.9, 0.46, 40.2], [-7.38, 1.43, 38.64], [-8.9, 0.45, 37.08], [-7.38, 1.48, 33.96], [-8.9, 0.5, 32.4], [-7.38, 1.48, 30.84], [-7.38, 3.29, 52.64], [-5.87, 4.26, 51.08], [-7.39, 3.28, 49.51], [-5.86, 4.29, 46.44], [-7.38, 3.32, 44.88], [-5.86, 4.29, 43.32], [-7.38, 3.32, 40.2], [-5.86, 4.29, 38.64], [-7.38, 3.32, 37.08], [-5.86, 4.34, 33.96], [-7.38, 3.37, 32.39], [-5.86, 4.35, 30.82], [-11.94, 0.43, 52.64], [-10.42, 1.4, 51.08], [-11.94, 0.42, 49.51], [-10.41, 1.43, 46.44], [-11.93, 0.45, 44.88], [-10.41, 1.43, 43.32], [-11.93, 0.46, 40.2], [-10.42, 1.43, 38.64], [-11.93, 0.45, 37.08], [-10.42, 1.47, 33.96], [-11.93, 0.49, 32.4], [-10.41, 1.47, 30.83], [-10.42, 3.29, 52.64], [-8.9, 4.26, 51.08], [-10.42, 3.28, 49.51], [-8.9, 4.29, 46.44], [-10.41, 3.32, 44.88], [-8.9, 4.29, 43.32], [-10.42, 3.32, 40.2], [-8.9, 4.29, 38.64], [-10.42, 3.32, 37.08], [-8.9, 4.33, 33.96], [-10.41, 3.35, 32.39], [-8.9, 4.33, 30.83], [-2.83, 0.43, 52.64], [-1.32, 1.4, 51.08], [-2.83, 0.42, 49.51], [-1.31, 1.43, 46.44], [-2.83, 0.45, 44.88], [-1.31, 1.43, 43.32], [-2.83, 0.46, 40.2], [-1.31, 1.43, 38.64], [-2.83, 0.45, 37.08], [-1.31, 1.48, 33.96], [-2.83, 0.5, 32.4], [-1.31, 1.47, 30.83], [-1.31, 3.29, 52.64], [-11.94, 4.26, 51.08], [-1.32, 3.28, 49.51], [-11.93, 4.29, 46.44], [-1.31, 3.32, 44.88], [-11.93, 4.29, 43.32], [-1.31, 3.32, 40.2], [-11.93, 4.29, 38.64], [-1.31, 3.32, 37.08], [-11.93, 4.33, 33.95], [-1.31, 3.35, 32.39], [-11.93, 4.32, 30.83], [-4.35, 3.29, 52.64], [-2.83, 4.26, 51.08], [-4.35, 3.28, 49.51], [-2.83, 4.29, 46.44], [-4.34, 3.32, 44.88], [-2.83, 4.29, 43.32], [-4.35, 3.32, 40.2], [-2.83, 4.29, 38.64], [-4.35, 3.32, 37.08], [-2.83, 4.34, 33.96], [-4.35, 3.37, 32.39], [-2.82, 4.34, 30.83]], "largest_force_eV_per_A": 0.008}, "notes_on_the_results": {"warnings": ["In r²SCAN's narrower gaps the two crystals' bands overlap, so charge that passes between them may make the offsets too small."]}, "run_times": ["structure search with the learned potential PET-MAD and D3 (144 atoms): 168 s on 16 vCPUs (AMD EPYC).", "r²SCAN+rVV10 potentials and edges of a bulk crystal in our DFT code, 2 runs (2 to 6 atoms): 3 to 7 s each on 16 vCPUs (AMD EPYC).", "HSE06 band edges of a bulk crystal in our DFT code, 2 runs (2 to 6 atoms): 4 to 10 s each on 16 vCPUs (AMD EPYC).", "r²SCAN+rVV10 relaxation of a slab in our DFT code, 3 runs (48 to 144 atoms): 27 to 599 s each on 16 vCPUs (AMD EPYC, Intel Xeon).", "r²SCAN+rVV10 single point of a slab in our DFT code, 3 runs (48 to 144 atoms): 18 to 301 s each on 16 vCPUs (AMD EPYC, Intel Xeon)."]}